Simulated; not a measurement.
{"property": "ideal shear strength", "host": "C", "host_structure": "graphitic", "load": "shear on (1 0 -1 0) along [-1 2 -1 0]", "series": ["Ideal strengths of graphitic C", "The ideal strength of graphitic crystals in shear on (1 0 -1 0) along [-1 2 -1 0]"], "definition": "The crystal's (1 0 -1 0) planes, whose normal is z, are sheared evenly towards [-1 2 -1 0], which is x, with its atoms and the other five stresses relaxed. The ideal strength is the first peak of the true stress against the engineering strain, along a path that keeps the cell's periodicity and the symmetry that the load leaves. It is an upper bound for a crystal with no defects, and real ones usually fail far below it.", "method": "r²SCAN+rVV10, rev-vdW-DF2 and optB88-vdW each relaxed the crystal and followed its own path, in VASP 6.6.1 (a patched build), in a cell of 4 atoms with 6,561 k-points and Methfessel–Paxton smearing of 0.2 eV. All values are from plane waves to 600 eV and the PAW dataset C_GW_new. Stresses were corrected for the basis's Pulay stress. An optimiser of ours relaxed whatever the load's symmetry leaves free, until what was left should change the stress by about 1% or 0.02 GPa, though a point, even the peak, can be some 6% high where the crystal is about to give way. The highest point was then nudged, within that symmetry, and relaxed again more tightly. A fall of under 2% or 0.12 GPa isn't counted as a peak. The peak is the highest calculated point, so its strain can be off by half a step, and its stress can be about 2% low. The runs had no spin. r²SCAN+rVV10's path was tested near its highest stress, and further back if it was unstable there. The test took the phonons by finite displacements (Phonopy), at the 8 wavevectors of a supercell of 32 atoms with 250 k-points, and long waves in every direction from the elastic constants under that stress. It misses instabilities at other wavevectors, and any that has healed by that strain. Wavevectors are in the conventional cell's reciprocal vectors. There is no spin–orbit coupling, zero-point motion or temperature.", "known_errors": "On the cases calculated so far, the main method missed its check against published measurements, most of them taken from abstracts or at second hand: a crystal's lowest limit in shear differed from the stress at an indenter's first pop-in by 38% (1.9 GPa) at the median of 22 crystals, and was the higher in 12, and the order was right in 83% of the pairs whose measurements differ by over 30%. In a sample of cases, a finer k-mesh with less smearing moved most peaks by under 1%, but several metals' by up to 7%. Where a curve pauses, the mesh can also decide whether that pause counts as the first peak, and so change the value severalfold. Single points in a second code, our DFT code, on the same structures gave most peak stresses within 2%, and all over 1 GPa within 6%. A metal's first slope is less certain than its peak. ", "peak_stress_GPa": {"r2SCAN+rVV10": 113.5, "rev-vdW-DF2": 107.7, "optB88-vdW": 105.8}, "agreement": "The methods span 7.7 GPa, or 7% of their mean size.", "strain_at_the_peak_percent": {"r2SCAN+rVV10": 31.5, "rev-vdW-DF2": 31.5, "optB88-vdW": 31.5}, "how_the_path_ends": {"r2SCAN+rVV10, rev-vdW-DF2 and optB88-vdW": "The stress passes through a smooth peak."}, "earlier_instability": "In r²SCAN+rVV10 the path becomes unstable at about 0.98% strain and 4.5 GPa, which is 4% of its highest stress, by a long elastic wave that runs along about (-0.7, 0, 0.7) in x, y and z and moves the atoms along (0, 1, 0). Beyond that the crystal would leave this path. It may fail there, or turn into a less symmetric form that carries more, which wasn't followed.", "peak_stress_over_modulus_under_this_load_r2SCAN+rVV10": 0.247, "unstrained_crystal": {"space_group": "P6_3/mmc (194)", "conventional_cell_to_which_the_indices_refer": {"r2SCAN+rVV10": {"a_ang": 2.455, "c_ang": 6.667, "gamma": 120.0}, "rev-vdW-DF2": {"a_ang": 2.465, "c_ang": 6.653, "gamma": 120.0}, "optB88-vdW": {"a_ang": 2.466, "c_ang": 6.709, "gamma": 120.0}}, "modulus_under_this_load_from_the_elastic_constants_r2SCAN+rVV10_GPa": 459, "the_same_from_a_parabola_through_the_path's_first_three_points_r2SCAN+rVV10_GPa": 460, "structure_r2SCAN+rVV10": {"cell_ang": [[-1.228, 0.0, 2.126], [2.455, 0.0, 0.0], [0.0, 6.667, 0.0]], "atoms_ang": ["C 0.000 1.667 0.000", "C 0.000 5.000 0.000", "C 1.228 1.667 0.709", "C 0.000 5.000 1.417"]}}, "path_r2SCAN+rVV10": {"columns": ["strain_percent", "stress_GPa", "energy_meV_per_atom", "volume_change_percent", "strain_along_z_percent", "the_C–C_bond_that_stretches_most_ang", "space_between_layers_ang"], "rows": ["0.0 | 0.0 | 0.0 | 0.0 | 0.0 | 1.417 | 3.333", "1.4 | 6.44 | 2.5 | 0.0 | 0.0 | 1.424 | 3.334", "3.5 | 16.1 | 15.3 | 0.0 | 0.1 | 1.433 | 3.334", "7.0 | 31.9 | 61.0 | 0.1 | 0.3 | 1.45 | 3.332", "10.5 | 47.3 | 136.5 | 0.2 | 0.6 | 1.467 | 3.329", "14.0 | 62.1 | 240.8 | 0.5 | 1.0 | 1.486 | 3.329", "17.5 | 76.0 | 372.2 | 0.4 | 1.7 | 1.507 | 3.312", "21.0 | 88.9 | 528.4 | 0.5 | 2.3 | 1.529 | 3.299", "24.5 | 100.4 | 707.0 | 0.5 | 3.2 | 1.553 | 3.277", "25.4 | 102.7 | 754.0 | 0.7 | 3.4 | 1.559 | 3.28", "26.2 | 105.3 | 801.7 | 0.4 | 3.6 | 1.567 | 3.262", "28.0 | 109.9 | 901.5 | 0.5 | 4.1 | 1.581 | 3.25", "31.5 | 113.5 | 1105.5 | 0.0 | 5.5 | 1.611 | 3.193", "35.0 | 111.4 | 1309.0 | 1.5 | 6.8 | 1.641 | 3.202", "38.5 | 109.7 | 1509.1 | 2.3 | 8.0 | 1.672 | 3.192"]}, "tests_of_stability_r2SCAN+rVV10": {"columns": ["strain_percent", "lowest_phonon", "stiffness_of_the_softest_long_wave_GPa"], "rows": ["1.4 | 1.28 THz at Γ | -2.0", "3.5 | 1.22 THz at Γ | -11.8", "7.0 | 1.14 THz at Γ | -28.2", "14.0 | 0.90 THz at Γ | -59.8", "21.0 | 0.53 THz at Γ | -87.8", "28.0 | 4.68i THz at q = (0.25, -0.375, 0) | -105.0"]}, "path_rev-vdW-DF2_strain_percent_and_stress_GPa": "0.0 0.0; 1.4 6.06; 3.5 15.1; 7.0 30.1; 10.5 44.7; 14.0 58.8; 17.5 71.9; 21.0 83.9; 22.8 89.7; 24.5 95.0; 28.0 104.1; 31.5 107.7; 35.0 106.5; 38.5 104.0", "path_optB88-vdW_strain_percent_and_stress_GPa": "0.0 0.0; 1.4 6.04; 3.5 15.0; 7.0 29.9; 10.5 44.3; 14.0 58.1; 17.5 70.9; 21.0 83.2; 22.8 88.6; 24.5 93.7; 28.0 102.4; 31.5 105.8; 35.0 104.7; 38.5 102.3", "at_the_highest_stress_r2SCAN+rVV10": {"space_group": "P2_1/m (11)", "stresses_xx_yy_zz_yz_xz_xy_GPa_tension_positive": [-0.01, -0.06, 0.21, 0.0, 113.5, 0.0], "bonds_in_the_cell_with_their_lengths_unstrained_and_here_ang": ["2 C–C: 1.42 to 1.61", "2 C–C: 1.42 to 1.52", "2 C–C: 1.42 to 1.31"], "structure": {"cell_ang": [[-0.545, 0.0, 2.242], [2.429, 0.0, 0.0], [0.0, 6.387, 0.0]], "atoms_ang": ["C -0.227 1.597 0.159", "C 0.227 4.790 -0.159", "C 1.171 1.597 0.959", "C 0.713 4.790 1.283"]}}, "run_times": ["r²SCAN+rVV10 relaxation of the crystal, in VASP (4 atoms): 260 s on 16 vCPUs (AMD EPYC).", "r²SCAN+rVV10 relaxations along the path, in VASP, 3 runs (4 atoms): 1,276 to 1,427 s each on 16 vCPUs (AMD EPYC).", "r²SCAN+rVV10 phonons and stiffness of the unstrained crystal, in VASP (32 atoms): 1,464 s on 32 vCPUs (AMD EPYC).", "r²SCAN+rVV10 phonons and stiffness of the strained crystal, in VASP, 6 runs (32 atoms): 2,737 to 4,726 s each on 32 vCPUs (AMD EPYC, Intel Xeon).", "rev-vdW-DF2 relaxation of the crystal, in VASP (4 atoms): 68 s on 16 vCPUs (AMD EPYC).", "rev-vdW-DF2 relaxations along the path, in VASP (4 atoms): 1,228 s on 16 vCPUs (Intel Xeon).", "optB88-vdW relaxation of the crystal, in VASP (4 atoms): 70 s on 16 vCPUs (AMD EPYC).", "optB88-vdW relaxations along the path, in VASP, 2 runs (4 atoms): 245 to 1,292 s each on 16 vCPUs (AMD EPYC)."]}